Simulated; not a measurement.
{"formula": "Ta3V2Ge3", "space_group": "P6_3/mcm", "property": "Bader charges", "method": {"name": "r²SCAN, with Bader's analysis of the density", "program": "our DFT code", "known_error": "In our tests on over 100 crystals, our DFT code's and VASP's mean charges of an element differed by 0.01 e in the median, and by about 0.3 e at most, in perchlorates, where our DFT code's match a calculation with all the electrons."}, "notes": ["A Bader charge is not an oxidation state: in a salt it's usually smaller, and in an alloy it also counts how the atoms share the space.", "Our own script averages the atoms' charges, and gives any maximum of the density on a bond between two like atoms of a non-metal or metalloid to those atoms.", "Electrons between the atoms, as in an electride, count as an atom's unless the density has a maximum there.", "The values leave out spin–orbit coupling."], "caution": "The crystal's structure or ground state is in some doubt; see the notes after the results.", "values": {"mean_charges_e": {"Ta": 0.77, "V": 0.81, "Ge": -1.3}, "mean_basin_volumes_Å3": {"Ta": 15.9, "V": 10.6, "Ge": 17.8}}, "structure": {"cell": {"a": 7.474, "c": 5.055}, "sites": [["Ta", "6g", 0.2345, 0, 0.25], ["V", "4d", "1/3", "2/3", 0], ["Ge", "6g", 0.5954, 0, 0.25]], "relaxed_in": "r²SCAN", "starting_structure": "a guess, made by putting other elements into another crystal's structure, and relaxing or resizing it with learned potentials"}, "ground_state": {"method": "r²SCAN", "program": "our DFT code", "energy_above_hull_meV_per_atom": 5, "magnetic_order": "antiferromagnetic", "kind_of_order_is_decided_in_this_method": false}, "notes_on_the_results": {"notes": ["The remaining notes are on the crystal's structure and ground state.", "The magnetic order is undecided, since the lowest states are too close to rank with confidence. Only some starts reach its moments, and DFT often gives such a metal moments that the real one lacks, so this one's may not be real."]}, "run_times": {"this_property": ["Our DFT code, r²SCAN single point with Bader charges (16 atoms, 490 k-points, spin-polarised): 76 s on 16 vCPUs (AMD EPYC)."]}}